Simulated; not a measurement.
{"material": "P-4m2 InGaP₂(100) [zincblende (110)] on Fm-3m MgO(100)", "family": "junctions of semiconductors and insulators", "design": {"substrate": "MgO", "film": "InGaP2", "fit": 1}, "method": "One abrupt interface between two stoichiometric slabs in vacuum, at 0 K, with the film strained to the substrate. Indices are on the axes of each space group's standard setting. Each crystal was relaxed beforehand in r²SCAN+rVV10 in VASP. The learned potential PET-MAD ranked its faces and endings, and with D3 chose the arrangement, and but for magnetic metals and some other magnets set the film's thinning and inner displacements and each slab's far face, which DFT holds as they are. r²SCAN+rVV10 in our DFT code (PAW, 480 eV, dipole correction) relaxed up to 6 Å on each side of the interface, and the same atoms of each slab alone, for up to three pairs of endings. The values are those of the pair with the highest work of separation less the cost of its two cuts, which is the potential's less what the bare slabs gain in DFT. Band edges are those of the unstrained bulk crystals in HSE06, plus any spin–orbit shift from r²SCAN in VASP, lined up by the atoms' potentials in each slab's middle, and followed to the interface along any field there.", "check_against_measurements": {"summary": "The valence offsets were compared with published measurements on 103 pairs, whatever face was measured, and the conduction offsets on 40, many of them derived from measured gaps. They were 0.91 and 0.93 eV off (root mean square). Half of the valence offsets were within 0.38 eV, but 19 missed by over 1 eV, and the worst by 3.9 eV. Sorted afterwards, those with a face that is said to be made neutral by a partly filled plane, or with a warning of a field, did no better than predicting no change, and those with a gap of over 6 eV were about 1.2 eV off. The work and the dipole are unchecked. About a fifth of the library was added after this comparison: most of its magnets, ordered alloys and semimetals, every crystal of over 24 atoms, and those with Pr, Nd or a noble gas.", "properties": {"valence offset": {"bar": "missed, with a mean error in a change of 0.92 eV, against a bar of 0.35 and 1.76 for predicting no change", "least_change_taken_as_resolved": "0.95 eV"}, "conduction offset": {"bar": "missed, with a mean error in a change of 0.70 eV, against a bar of 0.35 and 1.42 for predicting no change", "least_change_taken_as_resolved": "0.95 eV"}}}, "known_limit": "Our DFT code often warns that a k-mesh, which is shifted off Γ, lacks the crystal's symmetry. For 107 bulk crystals with that warning, the HSE06 gaps were within 0.1 eV of VASP's. Its effect on the slabs is untested.", "warnings": ["Under this face, InGaP₂'s ordered cell has planes with unlike shares of In and Ga, where a random alloy's are alike. So its bare levels and the values belong to this ordering and ending, and needn't be the alloy's.", "InGaP₂ is a small ordered cell, which stands for a crystal whose mixed atoms are usually disordered. Its gap and band edges may differ from a random one's by a few tenths of an eV.", "Nothing tests how far the two crystals would react in time, or whether this interface could be grown. Other faces, endings or oxygen contents can give very different values."], "substrate": {"formula": "MgO", "space_group": "Fm-3m", "lattice_lengths_A": [4.185, 4.185, 4.185], "face": "(100)", "cells_in_the_ending": 1, "outer_planes_before_relaxing": "MgO, MgO at 2.1 Å", "on_the_relaxed_bare_face": "each element's outermost atom lies at a depth of 0.0 Å for O and 0.0 Å for Mg", "hse06_gap_eV": 6.69, "r2scan_rvv10_gap_without_spin_orbit_coupling_eV": 5.78, "spin_orbit_coupling_included": false, "bare_ionisation_energy_eV": 6.3, "bare_electron_affinity_eV": -0.39}, "film": {"formula": "InGaP2", "space_group": "P-4m2", "lattice_lengths_A": [3.985, 3.985, 5.709], "face": "(100)", "cells_in_the_ending": 1, "outer_planes_before_relaxing": "InP, GaP at 2.0 Å", "on_the_relaxed_bare_face": "each element's outermost atom lies at a depth of 0.0 Å for P, 0.6 Å for In and 2.1 Å for Ga", "note": "The lattice lengths are the unstrained crystal's, and the bare levels the strained film's.", "hse06_gap_eV": 1.78, "r2scan_rvv10_gap_without_spin_orbit_coupling_eV": 1.39, "spin_orbit_coupling_included": true, "bare_ionisation_energy_eV": 5.49, "bare_electron_affinity_eV": 3.71}, "fit": "3 cells of InGaP₂(100) on 8 of MgO(100), with [001] along [011], in 70.0 Å² and 216 atoms; the film is strained by +3.7% and −1.0% in the plane and −1.1% along its normal", "values": {"valence_offset_eV": 1.96, "conduction_offset_eV": -2.95, "work_of_separation_J_per_m2": 0.44, "shortest_distance_across_A": 2.32, "interface_dipole_eV": 1.15, "alignment": "straddling (type I), with the lower conduction edge in InGaP₂ and the higher valence edge in InGaP₂"}, "standard_errors": {}, "definitions": {"valence_offset_eV": "The film's valence edge less the substrate's.", "conduction_offset_eV": "The film's conduction edge less the substrate's.", "work_of_separation_J_per_m2": "The energy to part the interface into two relaxed slabs, with the film still strained.", "shortest_distance_across_A": "The shortest distance between an atom of the substrate and one of the film.", "interface_dipole_eV": "How far joining raises the film's levels against the substrate's, from where a common vacuum level puts them."}, "search": ["the learned potential PET-MAD, with D3's dispersion, relaxed 32 placings of 2 pairs of endings, and has a work of separation of 0.55 J/m² for this one", "MgO ends, before relaxing and in one cell of its face, in MgO, MgO at 2.1 Å", "InGaP₂ ends, before relaxing and in one cell of its face, in InP, GaP at 2.0 Å", "InGaP₂'s indices are on its ordered cell's axes, and its (100) is the (110) face of its parent zincblende"], "other_endings": ["in the same DFT with InGaP₂ ending in GaP, InP at 2.0 Å, which ranks 0.13 J/m² behind: valence offset +0.90 eV, conduction offset −4.01 eV, dipole +0.39 eV and work of separation 0.32 J/m², with a bare ionisation energy of 5.79 eV for InGaP₂ and P–Mg nearest across (its joined cell's furthest atom, of Ga, moved 0.56 Å)"], "bonding": "shortest distance across 2.32 Å (In–O, the film's atom first); contacts within 1.17 times their covalent radii and 0.7 Å of both atoms' shortest: In–O 1.4 per nm² at 2.32 Å, P–Mg 2.9 per nm² at 2.71–2.74 Å", "structure": {"cell_A": [[5.918, 0.0, 0.0], [0.0, 11.836, 0.0], [0.0, 0.0, 56.0]], "symbols": "Mg O Mg O Mg O Mg O Mg O Mg O Mg O Mg O Mg O Mg O Mg O Mg O Mg O Mg O Mg O Mg O Mg O Mg O Mg O Mg O Mg O Mg O Mg O Mg O Mg O Mg O Mg O Mg O Mg O Mg O Mg O Mg O Mg O Mg O Mg O Mg O Mg O Mg O Mg O Mg O Mg O Mg O Mg O Mg O Mg O Mg O Mg O Mg O Mg O Mg O Mg O Mg O Mg O Mg O Mg O Mg O Mg O Mg O Mg O Mg O Mg O Mg O Mg O Mg O Mg O Mg O Mg O Mg O Mg O Mg O Mg O Mg O Ga P In P Ga P In P Ga P In P Ga P In P Ga P In P Ga P In P Ga P In P Ga P In P Ga P In P Ga P In P Ga P In P Ga P In P Ga P In P Ga P In P Ga P In P Ga P In P Ga P In P Ga P In P", "substrate_atoms": 144, "positions_from_the_learned_potential_A": [[5.92, 11.84, 7.25], [1.48, 1.48, 7.23], [1.48, 1.48, 9.34], [5.92, 11.84, 9.36], [2.96, 2.96, 11.43], [1.48, 1.48, 11.45], [1.48, 1.48, 13.53], [0.0, 2.96, 13.53], [0.0, 0.0, 15.63], [1.48, 1.48, 15.63], [1.48, 1.48, 17.72], [2.96, 0.0, 17.72], [5.92, 11.83, 19.84], [1.48, 1.47, 19.8], [1.49, 1.48, 21.92], [5.91, 11.83, 21.91], [0.02, 0.02, 24.01], [1.46, 1.51, 23.98], [5.92, 2.96, 7.25], [1.48, 4.44, 7.23], [1.48, 4.44, 9.34], [5.92, 2.96, 9.36], [2.96, 5.92, 11.43], [1.48, 4.44, 11.45], [1.48, 4.44, 13.53], [0.0, 5.92, 13.53], [0.0, 2.96, 15.63], [1.48, 4.44, 15.63], [1.48, 4.44, 17.72], [2.96, 2.96, 17.72], [5.92, 2.95, 19.82], [1.48, 4.44, 19.78], [1.49, 4.44, 21.88], [5.92, 2.95, 21.86], [0.01, 2.98, 23.94], [1.46, 4.44, 23.92], [5.92, 5.92, 7.25], [1.48, 7.4, 7.23], [1.48, 7.4, 9.34], [5.92, 5.92, 9.36], [2.96, 8.88, 11.43], [1.48, 7.4, 11.45], [1.48, 7.4, 13.53], [0.0, 8.88, 13.53], [0.0, 5.92, 15.63], [1.48, 7.4, 15.63], [1.48, 7.4, 17.72], [2.96, 5.92, 17.72], [5.92, 5.92, 19.81], [1.48, 7.41, 19.79], [1.49, 7.4, 21.91], [5.92, 5.92, 21.85], [0.01, 5.9, 23.93], [1.46, 7.37, 23.96], [5.92, 8.88, 7.25], [1.48, 10.36, 7.23], [1.48, 10.36, 9.34], [5.92, 8.88, 9.36], [2.96, 11.84, 11.43], [1.48, 10.36, 11.45], [1.48, 10.36, 13.53], [5.92, 11.84, 13.53], [0.0, 8.88, 15.63], [1.48, 10.36, 15.63], [1.48, 10.36, 17.72], [2.96, 8.88, 17.72], [5.92, 8.88, 19.83], [1.48, 10.36, 19.81], [1.49, 10.36, 21.95], [5.91, 8.88, 21.9], [0.02, 8.85, 24.0], [1.48, 10.35, 24.02], [2.96, 11.84, 7.25], [4.44, 1.48, 7.23], [4.44, 1.48, 9.34], [2.96, 11.84, 9.36], [5.92, 2.96, 11.43], [4.44, 1.48, 11.45], [4.44, 1.48, 13.53], [2.96, 2.96, 13.53], [2.96, 0.0, 15.63], [4.44, 1.48, 15.63], [4.44, 1.48, 17.72], [5.92, 0.0, 17.72], [2.96, 11.83, 19.83], [4.44, 1.47, 19.79], [4.43, 1.48, 21.93], [2.97, 11.83, 21.92], [2.94, 0.03, 24.13], [4.46, 1.51, 24.03], [2.96, 2.96, 7.25], [4.44, 4.44, 7.23], [4.44, 4.44, 9.34], [2.96, 2.96, 9.36], [5.92, 5.92, 11.43], [4.44, 4.44, 11.45], [4.44, 4.44, 13.53], [2.96, 5.92, 13.53], [2.96, 2.96, 15.63], [4.44, 4.44, 15.63], [4.44, 4.44, 17.72], [5.92, 2.96, 17.72], [2.96, 2.95, 19.82], [4.44, 4.44, 19.78], [4.43, 4.44, 21.89], [2.96, 2.96, 21.88], [2.94, 2.99, 24.04], [4.46, 4.44, 23.94], [2.96, 5.92, 7.25], [4.44, 7.4, 7.23], [4.44, 7.4, 9.34], [2.96, 5.92, 9.36], [5.92, 8.88, 11.43], [4.44, 7.4, 11.45], [4.44, 7.4, 13.53], [2.96, 8.88, 13.53], [2.96, 5.92, 15.63], [4.44, 7.4, 15.63], [4.44, 7.4, 17.72], [5.92, 5.92, 17.72], [2.96, 5.92, 19.82], [4.44, 7.4, 19.79], [4.43, 7.4, 21.92], [2.96, 5.92, 21.87], [2.95, 5.9, 24.02], [4.46, 7.36, 24.0], [2.96, 8.88, 7.25], [4.44, 10.36, 7.23], [4.44, 10.36, 9.34], [2.96, 8.88, 9.36], [5.92, 11.84, 11.43], [4.44, 10.36, 11.45], [4.44, 10.36, 13.53], [2.96, 11.84, 13.53], [2.96, 8.88, 15.63], [4.44, 10.36, 15.63], [4.44, 10.36, 17.72], [5.92, 8.88, 17.72], [2.96, 8.88, 19.83], [4.44, 10.36, 19.8], [4.43, 10.36, 21.96], [2.97, 8.88, 21.91], [2.94, 8.84, 24.12], [4.48, 10.35, 24.13], [1.42, 8.3, 48.08], [0.35, 6.33, 48.77], [4.75, 6.33, 46.69], [3.16, 8.3, 46.52], [1.76, 8.31, 44.56], [0.4, 6.33, 44.63], [4.74, 6.33, 42.63], [3.14, 8.31, 42.63], [1.78, 8.3, 40.66], [0.43, 6.32, 40.66], [4.74, 6.33, 38.69], [3.14, 8.31, 38.69], [1.78, 8.3, 36.72], [0.43, 6.32, 36.72], [4.74, 6.33, 34.75], [3.14, 8.31, 34.75], [1.78, 8.3, 32.78], [0.43, 6.32, 32.78], [4.75, 6.33, 30.84], [3.14, 8.3, 30.82], [1.8, 8.33, 28.86], [0.47, 6.33, 28.83], [4.45, 6.34, 27.28], [3.02, 8.3, 26.84], [1.42, 0.41, 48.08], [0.35, 10.27, 48.77], [4.75, 10.28, 46.69], [3.16, 0.41, 46.52], [1.76, 0.41, 44.56], [0.4, 10.28, 44.63], [4.74, 10.28, 42.63], [3.14, 0.41, 42.63], [1.78, 0.4, 40.66], [0.43, 10.27, 40.66], [4.74, 10.28, 38.69], [3.14, 0.41, 38.69], [1.78, 0.4, 36.72], [0.43, 10.27, 36.72], [4.74, 10.28, 34.75], [3.14, 0.41, 34.75], [1.78, 0.4, 32.78], [0.43, 10.27, 32.78], [4.74, 10.27, 30.83], [3.14, 0.4, 30.82], [1.79, 0.38, 28.87], [0.43, 10.27, 28.8], [4.47, 10.28, 27.13], [3.02, 0.41, 26.85], [1.42, 4.36, 48.08], [0.35, 2.38, 48.77], [4.75, 2.39, 46.69], [3.16, 4.36, 46.52], [1.76, 4.36, 44.56], [0.4, 2.39, 44.63], [4.74, 2.39, 42.63], [3.14, 4.36, 42.63], [1.78, 4.35, 40.66], [0.43, 2.38, 40.66], [4.74, 2.39, 38.69], [3.14, 4.36, 38.69], [1.78, 4.35, 36.72], [0.43, 2.38, 36.72], [4.74, 2.39, 34.75], [3.14, 4.36, 34.75], [1.78, 4.35, 32.78], [0.43, 2.38, 32.78], [4.74, 2.38, 30.84], [3.14, 4.35, 30.82], [1.82, 4.35, 28.84], [0.47, 2.37, 28.84], [4.46, 2.37, 27.27], [3.05, 4.35, 26.8]], "relaxed_positions_A": [[5.92, 11.84, 7.25], [1.48, 1.48, 7.23], [1.48, 1.48, 9.34], [5.92, 11.84, 9.36], [2.96, 2.96, 11.43], [1.48, 1.48, 11.45], [1.48, 1.48, 13.53], [0.0, 2.96, 13.53], [0.0, 0.0, 15.63], [1.48, 1.48, 15.63], [1.48, 1.48, 17.72], [2.96, 0.0, 17.72], [5.92, 11.84, 19.83], [1.48, 1.46, 19.83], [1.49, 1.48, 21.93], [5.9, 11.81, 21.96], [0.05, 0.03, 24.06], [1.47, 1.52, 23.99], [5.92, 2.96, 7.25], [1.48, 4.44, 7.23], [1.48, 4.44, 9.34], [5.92, 2.96, 9.36], [2.96, 5.92, 11.43], [1.48, 4.44, 11.45], [1.48, 4.44, 13.53], [0.0, 5.92, 13.53], [0.0, 2.96, 15.63], [1.48, 4.44, 15.63], [1.48, 4.44, 17.72], [2.96, 2.96, 17.72], [5.92, 2.95, 19.82], [1.48, 4.44, 19.81], [1.49, 4.44, 21.89], [5.91, 2.95, 21.88], [0.02, 2.99, 23.95], [1.46, 4.44, 23.93], [5.92, 5.92, 7.25], [1.48, 7.4, 7.23], [1.48, 7.4, 9.34], [5.92, 5.92, 9.36], [2.96, 8.88, 11.43], [1.48, 7.4, 11.45], [1.48, 7.4, 13.53], [0.0, 8.88, 13.53], [0.0, 5.92, 15.63], [1.48, 7.4, 15.63], [1.48, 7.4, 17.72], [2.96, 5.92, 17.72], [5.92, 5.92, 19.81], [1.48, 7.41, 19.82], [1.49, 7.4, 21.92], [5.91, 5.93, 21.87], [0.02, 5.89, 23.94], [1.47, 7.36, 23.97], [5.92, 8.88, 7.25], [1.48, 10.36, 7.23], [1.48, 10.36, 9.34], [5.92, 8.88, 9.36], [2.96, 11.84, 11.43], [1.48, 10.36, 11.45], [1.48, 10.36, 13.53], [5.92, 11.84, 13.53], [0.0, 8.88, 15.63], [1.48, 10.36, 15.63], [1.48, 10.36, 17.72], [2.96, 8.88, 17.72], [5.92, 8.88, 19.82], [1.49, 10.36, 19.84], [1.5, 10.36, 21.98], [5.9, 8.9, 21.95], [0.05, 8.83, 24.04], [1.5, 10.35, 24.05], [2.96, 11.84, 7.25], [4.44, 1.48, 7.23], [4.44, 1.48, 9.34], [2.96, 11.84, 9.36], [5.92, 2.96, 11.43], [4.44, 1.48, 11.45], [4.44, 1.48, 13.53], [2.96, 2.96, 13.53], [2.96, 0.0, 15.63], [4.44, 1.48, 15.63], [4.44, 1.48, 17.72], [5.92, 0.0, 17.72], [2.96, 11.84, 19.82], [4.44, 1.47, 19.82], [4.44, 1.48, 21.95], [2.99, 11.82, 21.98], [2.92, 0.06, 24.16], [4.47, 1.51, 24.11], [2.96, 2.96, 7.25], [4.44, 4.44, 7.23], [4.44, 4.44, 9.34], [2.96, 2.96, 9.36], [5.92, 5.92, 11.43], [4.44, 4.44, 11.45], [4.44, 4.44, 13.53], [2.96, 5.92, 13.53], [2.96, 2.96, 15.63], [4.44, 4.44, 15.63], [4.44, 4.44, 17.72], [5.92, 2.96, 17.72], [2.96, 2.95, 19.82], [4.44, 4.44, 19.8], [4.44, 4.44, 21.9], [2.97, 2.95, 21.9], [2.94, 3.0, 24.03], [4.46, 4.44, 23.98], [2.96, 5.92, 7.25], [4.44, 7.4, 7.23], [4.44, 7.4, 9.34], [2.96, 5.92, 9.36], [5.92, 8.88, 11.43], [4.44, 7.4, 11.45], [4.44, 7.4, 13.53], [2.96, 8.88, 13.53], [2.96, 5.92, 15.63], [4.44, 7.4, 15.63], [4.44, 7.4, 17.72], [5.92, 5.92, 17.72], [2.96, 5.92, 19.81], [4.44, 7.41, 19.82], [4.44, 7.4, 21.94], [2.97, 5.92, 21.9], [2.94, 5.89, 24.02], [4.46, 7.37, 24.07], [2.96, 8.88, 7.25], [4.44, 10.36, 7.23], [4.44, 10.36, 9.34], [2.96, 8.88, 9.36], [5.92, 11.84, 11.43], [4.44, 10.36, 11.45], [4.44, 10.36, 13.53], [2.96, 11.84, 13.53], [2.96, 8.88, 15.63], [4.44, 10.36, 15.63], [4.44, 10.36, 17.72], [5.92, 8.88, 17.72], [2.96, 8.88, 19.82], [4.44, 10.36, 19.82], [4.44, 10.36, 21.88], [2.99, 8.9, 21.97], [2.92, 8.81, 24.14], [4.53, 10.34, 24.48], [1.27, 8.31, 48.02], [0.2, 6.34, 48.71], [4.61, 6.34, 46.63], [3.01, 8.31, 46.46], [1.62, 8.31, 44.51], [0.26, 6.34, 44.57], [4.6, 6.34, 42.58], [2.99, 8.31, 42.57], [1.64, 8.3, 40.6], [0.29, 6.33, 40.61], [4.6, 6.34, 38.64], [2.99, 8.31, 38.63], [1.64, 8.3, 36.66], [0.29, 6.33, 36.67], [4.6, 6.34, 34.7], [2.99, 8.31, 34.7], [1.64, 8.3, 32.73], [0.29, 6.33, 32.73], [4.6, 6.34, 30.76], [2.99, 8.31, 30.78], [1.65, 8.37, 28.81], [0.35, 6.35, 28.77], [4.31, 6.37, 27.22], [2.86, 8.32, 26.83], [1.27, 0.42, 48.02], [0.2, 10.28, 48.71], [4.61, 10.29, 46.63], [3.01, 0.42, 46.46], [1.62, 0.42, 44.51], [0.26, 10.29, 44.57], [4.6, 10.29, 42.58], [2.99, 0.42, 42.57], [1.64, 0.41, 40.6], [0.29, 10.28, 40.61], [4.6, 10.29, 38.64], [2.99, 0.42, 38.63], [1.64, 0.41, 36.66], [0.29, 10.28, 36.67], [4.6, 10.29, 34.7], [2.99, 0.42, 34.7], [1.64, 0.41, 32.73], [0.29, 10.28, 32.73], [4.61, 10.28, 30.72], [3.0, 0.41, 30.79], [1.64, 0.36, 28.83], [0.24, 10.28, 28.67], [4.37, 10.3, 26.8], [2.84, 0.42, 26.85], [1.27, 4.37, 48.02], [0.2, 2.39, 48.71], [4.61, 2.4, 46.63], [3.01, 4.37, 46.46], [1.62, 4.37, 44.51], [0.26, 2.4, 44.57], [4.6, 2.39, 42.58], [2.99, 4.37, 42.57], [1.64, 4.36, 40.6], [0.29, 2.39, 40.61], [4.6, 2.39, 38.64], [2.99, 4.37, 38.63], [1.64, 4.36, 36.66], [0.29, 2.39, 36.67], [4.6, 2.39, 34.7], [2.99, 4.37, 34.7], [1.64, 4.36, 32.73], [0.29, 2.39, 32.73], [4.6, 2.39, 30.76], [3.0, 4.36, 30.78], [1.68, 4.36, 28.78], [0.34, 2.38, 28.77], [4.32, 2.35, 27.19], [2.92, 4.36, 26.77]], "largest_force_eV_per_A": 0.024}, "run_times": ["structure search with the learned potential PET-MAD and D3 (216 atoms): 269 s on 16 vCPUs (Intel Xeon).", "r²SCAN+rVV10 potentials and edges of a bulk crystal in our DFT code, 2 runs (2 to 4 atoms): 5 to 6 s each on 16 vCPUs (AMD EPYC, Intel Xeon).", "HSE06 band edges of a bulk crystal in our DFT code, 2 runs (2 to 4 atoms): 4 to 8 s each on 16 vCPUs (AMD EPYC).", "r²SCAN+rVV10 relaxation of a slab in our DFT code, 5 runs (72 to 216 atoms): 81 to 1,807 s each on 16 vCPUs (AMD EPYC).", "r²SCAN+rVV10 single point of a slab in our DFT code, 5 runs (72 to 216 atoms): 34 to 310 s each on 16 vCPUs (AMD EPYC)."]}